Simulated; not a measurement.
{"material": "amorphous Si₆₉Al₂₅Sc₆ oxynitride with 37% N", "family": "silicate, aluminate and oxynitride glasses", "design": {"Al": 25, "Mg": 0, "Sr": 0, "La": 0, "Y": 0, "Sc": 6, "Ta": 0, "Ti": 0, "nitrogen": 37}, "nominal_atomic_percent": {"Si": 26.98, "Al": 9.78, "Sc": 2.35, "O": 38.36, "N": 22.53}, "method": "One small cell of this glass, which a learned potential quenched from the melt. r²SCAN in the DFT code relaxed the atoms without spin, in a cell whose volume the potential had set, and HSE06 was run on the result. A gap lies between a cell's highest filled and lowest empty levels at Γ, so tail and defect states count. The formation energy is from the elements' crystals and O₂ and N₂ molecules, with no correction. The quench is many orders of magnitude faster than any real melt's, and the glass has no hydrogen or pores, so a deposited film may be denser or lighter. This composition may crystallise, unmix or lose nitrogen when it is really melted.", "check_against_measurements": "None of these values has been checked against measurements.", "atoms_in_the_cell": {"Al": 8, "N": 18, "O": 30, "Sc": 2, "Si": 21}, "shows_crystalline_order": false, "formation_energy_ev_per_atom": -2.238, "r2scan_gap_ev": 2.272, "hse06_gap_ev": 3.474, "relaxation": {"converged": true, "steps": 6, "energy_change_ev": -0.13, "largest_force_left_ev_per_angstrom": 0.03}, "structure_from_the_learned_potential": {"cubic_cell_side_angstrom": 9.898, "positions_angstrom": {"Al": [[3.273, 8.36, 3.785], [2.038, 9.085, 7.682], [1.302, 6.16, 7.005], [0.975, 5.817, 2.216], [7.099, 1.309, 1.621], [8.768, 8.573, 0.663], [2.298, 3.125, 2.143], [6.156, 9.238, 3.915]], "N": [[8.489, 7.926, 8.796], [6.94, 5.539, 3.429], [0.292, 9.581, 6.992], [6.454, 3.155, 4.77], [9.766, 7.018, 6.14], [6.679, 1.784, 9.781], [2.151, 6.992, 4.229], [8.699, 1.397, 5.147], [3.225, 1.813, 2.924], [7.866, 2.987, 2.141], [2.05, 2.957, 8.259], [2.275, 6.553, 1.06], [3.713, 2.621, 5.682], [5.718, 0.355, 2.453], [9.068, 3.148, 9.306], [1.189, 1.664, 4.793], [2.899, 9.153, 2.142], [9.635, 6.592, 3.302]], "O": [[2.254, 8.989, 9.39], [0.538, 8.55, 1.278], [9.741, 3.365, 6.696], [8.563, 0.227, 1.513], [6.184, 0.424, 5.295], [2.384, 7.448, 7.263], [7.237, 2.253, 7.198], [8.005, 7.045, 1.263], [6.906, 4.481, 8.751], [7.514, 8.206, 3.62], [4.958, 7.619, 3.861], [1.892, 4.54, 3.24], [0.379, 9.082, 4.286], [3.097, 4.005, 0.949], [5.83, 9.386, 8.667], [0.436, 5.259, 8.324], [5.179, 4.666, 6.768], [6.166, 6.821, 7.951], [0.686, 2.391, 1.712], [4.382, 5.522, 9.21], [7.565, 8.648, 6.651], [4.309, 5.046, 4.354], [4.686, 2.034, 8.084], [4.766, 5.884, 1.844], [3.374, 9.805, 4.711], [2.035, 4.951, 5.941], [4.143, 0.9, 0.409], [2.849, 0.582, 7.122], [9.081, 3.916, 4.272], [9.738, 4.847, 1.21]], "Sc": [[0.641, 0.369, 2.445], [8.663, 5.713, 9.48]], "Si": [[0.16, 0.378, 5.465], [8.026, 6.853, 2.943], [5.568, 5.341, 8.164], [0.455, 7.384, 4.579], [2.97, 1.481, 4.608], [2.147, 8.245, 0.876], [4.084, 0.589, 2.01], [9.76, 2.779, 5.209], [7.45, 2.809, 8.711], [4.972, 3.727, 5.458], [6.859, 8.276, 8.08], [0.553, 3.553, 8.165], [9.264, 3.256, 1.171], [9.118, 8.27, 7.11], [2.568, 5.373, 4.519], [5.303, 1.007, 9.175], [3.186, 2.12, 7.402], [5.317, 6.071, 3.33], [3.593, 5.5, 0.736], [7.56, 3.88, 3.599], [7.077, 1.703, 5.639]]}}, "structure_relaxed_by_dft": {"cubic_cell_side_angstrom": 9.898, "positions_angstrom": {"Al": [[3.268, 8.357, 3.788], [2.06, 9.079, 7.673], [1.318, 6.17, 7.008], [0.996, 5.85, 2.222], [7.102, 1.297, 1.637], [8.796, 8.581, 0.657], [2.305, 3.112, 2.126], [6.153, 9.241, 3.93]], "N": [[8.519, 7.948, 8.786], [6.932, 5.546, 3.392], [0.301, 9.59, 6.993], [6.454, 3.15, 4.764], [9.782, 7.03, 6.136], [6.687, 1.754, 9.789], [2.146, 6.985, 4.191], [8.692, 1.404, 5.148], [3.192, 1.778, 2.916], [7.862, 2.979, 2.146], [2.031, 2.954, 8.216], [2.239, 6.539, 0.99], [3.732, 2.604, 5.697], [5.717, 0.352, 2.466], [9.057, 3.186, 9.317], [1.202, 1.691, 4.854], [2.926, 9.125, 2.126], [9.631, 6.601, 3.3]], "O": [[2.218, 9.006, 9.39], [0.548, 8.538, 1.314], [9.686, 3.402, 6.702], [8.591, 0.238, 1.508], [6.168, 0.437, 5.306], [2.41, 7.439, 7.27], [7.22, 2.238, 7.212], [8.012, 7.049, 1.253], [6.894, 4.472, 8.77], [7.519, 8.217, 3.608], [4.963, 7.622, 3.864], [1.909, 4.539, 3.229], [0.389, 9.104, 4.276], [3.108, 3.983, 0.928], [5.828, 9.379, 8.653], [0.425, 5.272, 8.329], [5.185, 4.663, 6.767], [6.187, 6.813, 7.987], [0.684, 2.391, 1.713], [4.363, 5.512, 9.2], [7.563, 8.626, 6.645], [4.308, 5.045, 4.362], [4.689, 2.058, 8.11], [4.696, 5.896, 1.869], [3.357, 9.797, 4.718], [2.018, 4.948, 5.921], [4.142, 0.886, 0.399], [2.898, 0.565, 7.135], [9.082, 3.939, 4.268], [9.736, 4.85, 1.234]], "Sc": [[0.683, 0.357, 2.446], [8.668, 5.68, 9.494]], "Si": [[0.171, 0.399, 5.479], [8.022, 6.86, 2.932], [5.57, 5.337, 8.174], [0.463, 7.4, 4.577], [2.968, 1.476, 4.615], [2.143, 8.24, 0.859], [4.093, 0.57, 1.993], [9.741, 2.793, 5.218], [7.44, 2.799, 8.723], [4.973, 3.722, 5.456], [6.864, 8.279, 8.075], [0.54, 3.559, 8.148], [9.261, 3.255, 1.182], [9.127, 8.28, 7.105], [2.562, 5.377, 4.511], [5.301, 1.005, 9.173], [3.193, 2.11, 7.409], [5.305, 6.077, 3.332], [3.564, 5.488, 0.719], [7.557, 3.883, 3.602], [7.08, 1.696, 5.652]]}}, "run_times": ["a learned potential's quench at 7 K/ps in LAMMPS, 4 melts to a run, 4 runs (396 to 399 atoms): 4,995 to 5,116 s each on 4 vCPUs (AMD EPYC).", "a learned potential's quench of 6 small cells in LAMMPS (79 atoms): 211 s on 4 vCPUs (AMD EPYC).", "r²SCAN relaxation, 6 runs (77 to 82 atoms): 16 to 72 s each on 16 vCPUs (AMD EPYC, Intel Xeon).", "r²SCAN single point, 6 runs (77 to 82 atoms): 6 to 13 s each on 16 vCPUs (AMD EPYC, Intel Xeon).", "HSE06 single point, 6 runs (77 to 82 atoms): 11 to 17 s each on 16 vCPUs (AMD EPYC, Intel Xeon)."]}